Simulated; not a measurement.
{"material": "Fddd RuAl₂(001) on Cmcm BaZnOS(010)", "family": "junctions of semiconductors and insulators", "design": {"substrate": "BaZnOS", "film": "RuAl2", "fit": 1}, "method": "One abrupt interface between two stoichiometric slabs in vacuum, at 0 K, with the film strained to the substrate. Indices are on the axes of each space group's standard setting. Each crystal was relaxed beforehand in r²SCAN+rVV10 in VASP. The learned potential PET-MAD ranked its faces and endings, and with D3 chose the arrangement, and but for magnetic metals and some other magnets set the film's thinning and inner displacements and each slab's far face, which DFT holds as they are. r²SCAN+rVV10 in our DFT code (PAW, 480 eV, dipole correction) relaxed up to 6 Å on each side of the interface, and the same atoms of each slab alone, for up to three pairs of endings. The values are those of the pair with the highest work of separation less the cost of its two cuts, which is the potential's less what the bare slabs gain in DFT. Band edges are those of the unstrained bulk crystals in HSE06, plus any spin–orbit shift from r²SCAN in VASP, lined up by the atoms' potentials in each slab's middle, and followed to the interface along any field there.", "check_against_measurements": {"summary": "The valence offsets were compared with published measurements on 103 pairs, whatever face was measured, and the conduction offsets on 40, many of them derived from measured gaps. They were 0.91 and 0.93 eV off (root mean square). Half of the valence offsets were within 0.38 eV, but 19 missed by over 1 eV, and the worst by 3.9 eV. Sorted afterwards, those with a face that is said to be made neutral by a partly filled plane, or with a warning of a field, did no better than predicting no change, and those with a gap of over 6 eV were about 1.2 eV off. The work and the dipole are unchecked. About a fifth of the library was added after this comparison: most of its magnets, ordered alloys and semimetals, every crystal of over 24 atoms, and those with Pr, Nd or a noble gas.", "properties": {"valence offset": {"bar": "missed, with a mean error in a change of 0.92 eV, against a bar of 0.35 and 1.76 for predicting no change", "least_change_taken_as_resolved": "0.95 eV"}, "conduction offset": {"bar": "missed, with a mean error in a change of 0.70 eV, against a bar of 0.35 and 1.42 for predicting no change", "least_change_taken_as_resolved": "0.95 eV"}}}, "known_limit": "Our DFT code often warns that a k-mesh, which is shifted off Γ, lacks the crystal's symmetry. For 107 bulk crystals with that warning, the HSE06 gaps were within 0.1 eV of VASP's. Its effect on the slabs is untested.", "warnings": ["Nothing tests how far the two crystals would react in time, or whether this interface could be grown. Other faces, endings or oxygen contents can give very different values."], "caution": "Some of these results are doubtful; see the notes after them.", "substrate": {"formula": "BaZnOS", "space_group": "Cmcm", "lattice_lengths_A": [3.932, 12.838, 6.094], "face": "(010)", "cells_in_the_ending": 1, "outer_planes_before_relaxing": "S, BaZn at 1.2 Å, O₂ at 2.5 Å", "on_the_relaxed_bare_face": "each element's outermost atom lies at a depth of 0.0 Å for S, 1.2 Å for Zn, 1.2 Å for Ba and 2.5 Å for O", "hse06_gap_eV": 3.38, "r2scan_rvv10_gap_without_spin_orbit_coupling_eV": 2.62, "spin_orbit_coupling_included": true, "bare_ionisation_energy_eV": 6.26, "bare_electron_affinity_eV": 2.89}, "film": {"formula": "RuAl2", "space_group": "Fddd", "lattice_lengths_A": [4.699, 7.963, 8.772], "face": "(001)", "cells_in_the_ending": 1, "outer_planes_before_relaxing": "RuAl₂, RuAl₂ at 2.2 Å", "on_the_relaxed_bare_face": "each element's outermost atom lies at a depth of 0.0 Å for Al and 0.1 Å for Ru", "note": "The lattice lengths are the unstrained crystal's, and the bare levels the strained film's.", "hse06_gap_eV": 0.59, "r2scan_rvv10_gap_without_spin_orbit_coupling_eV": 0.18, "spin_orbit_coupling_included": true, "bare_ionisation_energy_eV": 4.38, "bare_electron_affinity_eV": 3.79}, "fit": "5 cells of RuAl₂(001) on 4 of BaZnOS(010), with [010] along [100], in 95.9 Å² and 261 atoms; the film is strained by +3.8% and −1.2% in the plane and −0.5% along its normal", "values": {"valence_offset_eV": 2.94, "conduction_offset_eV": 0.16, "work_of_separation_J_per_m2": 1.05, "shortest_distance_across_A": 2.43, "interface_dipole_eV": 1.06, "alignment": "staggered (type II), with the lower conduction edge in BaZnOS and the higher valence edge in RuAl₂"}, "standard_errors": {"valence_offset_eV": 0.2, "conduction_offset_eV": 0.2, "interface_dipole_eV": 0.2}, "definitions": {"valence_offset_eV": "The film's valence edge less the substrate's.", "conduction_offset_eV": "The film's conduction edge less the substrate's.", "work_of_separation_J_per_m2": "The energy to part the interface into two relaxed slabs, with the film still strained.", "shortest_distance_across_A": "The shortest distance between an atom of the substrate and one of the film.", "interface_dipole_eV": "How far joining raises the film's levels against the substrate's, from where a common vacuum level puts them.", "standard_errors": "Rough allowances for tied endings, a field in a slab, charge in r²SCAN's bands or a semimetal's gap on the k-mesh. They aren't statistical, and leave out the method's own error."}, "search": ["the learned potential PET-MAD, with D3's dispersion, relaxed 32 placings, and has a work of separation of 1.03 J/m² for this one", "BaZnOS ends, before relaxing and in one cell of its face, in S, BaZn at 1.2 Å, O₂ at 2.5 Å", "RuAl₂ ends, before relaxing and in one cell of its face, in RuAl₂, RuAl₂ at 2.2 Å"], "other_endings": [], "bonding": "shortest distance across 2.43 Å (Ru–S, the film's atom first); contacts within 1.17 times their covalent radii and 0.7 Å of both atoms' shortest: Ru–S 4.2 per nm² at 2.43–2.57 Å, Ru–Ba 1.0 per nm² at 3.32 Å, Al–Ba 6.3 per nm² at 3.53–3.88 Å", "structure": {"cell_A": [[-7.864, 0.0, 0.0], [-3.932, -12.189, 0.0], [0.0, 0.0, 56.0]], "symbols": "S Ba Zn O O Zn Ba S S Ba Zn O O Zn Ba S S Ba Zn O O Zn Ba S S Ba Zn O O Zn Ba S S Ba Zn O O Zn Ba S S Ba Zn O O Zn Ba S S Ba Zn O O Zn Ba S S Ba Zn O O Zn Ba S S Ba Zn O O Zn Ba S S Ba Zn O O Zn Ba S S Ba Zn O O Zn Ba S S Ba Zn O O Zn Ba S Ru Al Al Ru Al Al Ru Al Al Ru Al Al Ru Al Al Ru Al Al Ru Al Al Ru Al Al Ru Al Al Ru Al Al Ru Al Al Ru Al Al Ru Al Al Ru Al Al Ru Al Al Ru Al Al Ru Al Al Ru Al Al Ru Al Al Ru Al Al Ru Al Al Ru Al Al Ru Al Al Ru Al Al Ru Al Al Ru Al Al Ru Al Al Ru Al Al Ru Al Al Ru Al Al Ru Al Al Ru Al Al Ru Al Al Ru Al Al Ru Al Al Ru Al Al Ru Al Al Ru Al Al Ru Al Al Ru Al Al Ru Al Al Ru Al Al Ru Al Al Ru Al Al Ru Al Al Ru Al Al Ru Al Al Ru Al Al Ru Al Al Ru Al Al Ru Al Al Ru Al Al Ru Al Al Ru Al Al Ru Al Al", "substrate_atoms": 96, "positions_from_the_learned_potential_A": [[-5.9, -4.57, 7.1], [-5.9, -1.53, 8.26], [-7.87, -4.57, 8.26], [-7.87, -3.02, 9.56], [-7.87, -6.13, 9.55], [-3.93, -1.52, 10.84], [-5.89, -4.57, 10.9], [-5.9, -1.52, 12.04], [-7.86, -4.57, 13.49], [-7.86, -1.52, 14.6], [-5.9, -4.57, 14.71], [-5.9, -3.05, 15.98], [-5.9, -6.09, 15.98], [-5.9, -1.52, 17.24], [-3.93, -4.57, 17.35], [-7.86, -1.52, 18.46], [-5.9, -4.57, 19.87], [-5.9, -1.54, 20.97], [-7.77, -4.58, 21.2], [-7.74, -3.07, 22.48], [-7.72, -6.09, 22.48], [-3.99, -1.49, 23.65], [-5.89, -4.58, 24.0], [-5.93, -1.18, 24.98], [-1.97, -4.57, 7.1], [-1.96, -1.53, 8.26], [-3.93, -4.57, 8.26], [-3.94, -3.02, 9.56], [-3.93, -6.13, 9.55], [-7.86, -1.52, 10.84], [-1.96, -4.57, 10.9], [-1.97, -1.52, 12.04], [-3.93, -4.57, 13.49], [-3.93, -1.52, 14.6], [-1.97, -4.57, 14.71], [-1.97, -3.05, 15.98], [-9.83, -6.09, 15.98], [-1.97, -1.52, 17.24], [-7.86, -4.57, 17.35], [-3.93, -1.52, 18.46], [-1.96, -4.58, 20.07], [-1.97, -1.53, 20.99], [-4.02, -4.57, 21.2], [-4.06, -3.06, 22.48], [-4.06, -6.08, 22.48], [-7.82, -1.49, 23.63], [-1.96, -4.57, 23.74], [-1.97, -1.57, 24.72], [-5.9, -10.66, 7.1], [-5.9, -7.62, 8.26], [-7.87, -10.67, 8.26], [-7.87, -9.12, 9.56], [-3.93, -0.04, 9.55], [-3.93, -7.62, 10.84], [-5.89, -10.66, 10.9], [-5.9, -7.62, 12.04], [-7.86, -10.67, 13.49], [-7.86, -7.62, 14.6], [-5.9, -10.67, 14.71], [-5.9, -9.14, 15.98], [-1.97, 0.0, 15.98], [-5.9, -7.62, 17.24], [-3.93, -10.67, 17.35], [-7.86, -7.62, 18.46], [-5.9, -10.69, 19.89], [-5.9, -7.6, 20.97], [-7.86, -10.67, 21.09], [-7.84, -9.15, 22.37], [-7.89, -12.18, 22.37], [-3.97, -7.65, 23.63], [-5.89, -10.75, 23.67], [-5.86, -7.98, 24.99], [-9.83, -10.66, 7.1], [-9.83, -7.62, 8.26], [-3.93, -10.67, 8.26], [-3.94, -9.12, 9.56], [-7.87, -0.04, 9.55], [-7.86, -7.62, 10.84], [-9.83, -10.66, 10.9], [-9.83, -7.62, 12.04], [-3.93, -10.67, 13.49], [-3.93, -7.62, 14.6], [-9.83, -10.67, 14.71], [-9.83, -9.14, 15.98], [-5.9, 0.0, 15.98], [-9.83, -7.62, 17.24], [-7.86, -10.67, 17.35], [-3.93, -7.62, 18.46], [-9.82, -10.65, 19.89], [-9.82, -7.62, 21.0], [-3.93, -10.67, 21.08], [-3.94, -9.15, 22.35], [-11.78, -12.19, 22.35], [-7.8, -7.65, 23.65], [-9.83, -10.59, 23.68], [-9.83, -7.56, 24.71], [-9.81, -9.46, 48.71], [-11.16, -11.94, 48.9], [-4.54, -9.41, 48.9], [-7.85, -10.68, 46.59], [-10.43, -10.69, 46.66], [-5.28, -10.66, 46.66], [-9.81, -11.89, 44.44], [-3.31, -9.46, 44.47], [-4.52, -11.89, 44.47], [-3.92, -10.67, 42.29], [-6.49, -10.68, 42.29], [-9.21, -10.68, 42.29], [-9.81, -9.46, 40.11], [-11.18, -11.89, 40.11], [-4.52, -9.46, 40.11], [-7.85, -10.67, 37.93], [-10.42, -10.68, 37.93], [-5.28, -10.68, 37.93], [-9.81, -11.89, 35.75], [-3.31, -9.46, 35.75], [-4.52, -11.89, 35.75], [-3.92, -10.67, 33.57], [-6.49, -10.68, 33.57], [-9.21, -10.68, 33.57], [-9.82, -9.46, 31.4], [-11.18, -11.9, 31.4], [-4.52, -9.46, 31.4], [-7.85, -10.68, 29.24], [-10.42, -10.69, 29.22], [-5.29, -10.66, 29.22], [-9.8, -11.92, 27.05], [-3.32, -9.44, 27.04], [-4.54, -11.91, 27.04], [-5.88, -11.89, 48.71], [-3.29, -2.18, 48.9], [-8.47, -11.85, 48.9], [-7.85, -0.92, 46.59], [-2.56, -0.94, 46.66], [-5.28, -0.91, 46.66], [-1.95, -2.14, 44.44], [-7.24, -11.9, 44.47], [-4.52, -2.14, 44.47], [-3.92, -0.92, 42.29], [-6.49, -0.92, 42.29], [-1.35, -0.93, 42.29], [-5.88, -11.89, 40.11], [-3.31, -2.14, 40.11], [-8.45, -11.89, 40.11], [-7.85, -0.92, 37.93], [-2.55, -0.92, 37.93], [-5.28, -0.93, 37.93], [-1.95, -2.14, 35.75], [-7.25, -11.89, 35.75], [-4.52, -2.14, 35.75], [-3.92, -0.92, 33.57], [-6.49, -0.92, 33.57], [-1.35, -0.93, 33.57], [-5.88, -11.89, 31.4], [-3.3, -2.13, 31.4], [-8.46, -11.9, 31.39], [-7.85, -0.92, 29.23], [-2.56, -0.91, 29.21], [-5.27, -0.94, 29.19], [-1.97, -2.12, 27.05], [-7.23, -11.83, 27.01], [-4.56, -2.26, 27.01], [-1.95, -4.58, 48.71], [-3.29, -7.06, 48.9], [-4.54, -4.54, 48.9], [-7.85, -5.8, 46.59], [-2.56, -5.81, 46.66], [-5.28, -5.79, 46.66], [-9.81, -7.02, 44.44], [-3.31, -4.59, 44.47], [-4.52, -7.01, 44.47], [-3.92, -5.8, 42.29], [-6.49, -5.8, 42.29], [-9.21, -5.8, 42.29], [-1.95, -4.58, 40.11], [-3.31, -7.02, 40.11], [-4.52, -4.58, 40.11], [-7.85, -5.8, 37.93], [-2.55, -5.8, 37.93], [-5.28, -5.8, 37.93], [-9.81, -7.02, 35.75], [-3.31, -4.58, 35.75], [-4.52, -7.02, 35.75], [-3.92, -5.8, 33.57], [-6.49, -5.8, 33.57], [-9.21, -5.8, 33.57], [-1.95, -4.58, 31.42], [-3.32, -7.02, 31.39], [-4.52, -4.58, 31.41], [-7.88, -5.81, 29.27], [-2.57, -5.78, 29.22], [-5.3, -5.81, 29.26], [-9.81, -7.05, 27.05], [-3.31, -4.53, 27.02], [-4.53, -6.95, 27.03], [-5.88, -2.14, 48.71], [-7.23, -4.62, 48.9], [-8.47, -2.1, 48.9], [-3.92, -3.36, 46.59], [-6.49, -3.37, 46.66], [-1.34, -3.35, 46.66], [-5.88, -4.58, 44.44], [-7.24, -2.15, 44.47], [-8.46, -4.58, 44.47], [-7.85, -3.36, 42.29], [-2.55, -3.36, 42.29], [-5.28, -3.36, 42.29], [-5.88, -2.14, 40.11], [-7.25, -4.58, 40.11], [-8.45, -2.14, 40.11], [-3.92, -3.36, 37.93], [-6.49, -3.36, 37.93], [-1.35, -3.36, 37.93], [-5.88, -4.58, 35.75], [-7.25, -2.14, 35.75], [-8.45, -4.58, 35.75], [-7.85, -3.36, 33.57], [-2.55, -3.36, 33.57], [-5.28, -3.36, 33.57], [-5.88, -2.14, 31.41], [-7.25, -4.59, 31.41], [-8.45, -2.14, 31.39], [-3.89, -3.36, 29.27], [-6.48, -3.35, 29.26], [-1.34, -3.38, 29.22], [-5.89, -4.58, 27.21], [-7.25, -2.22, 27.03], [-8.47, -4.63, 27.02], [-5.88, -7.02, 48.71], [-7.23, -9.5, 48.9], [-8.47, -6.98, 48.9], [-3.92, -8.24, 46.59], [-6.49, -8.25, 46.66], [-9.21, -8.23, 46.66], [-5.88, -9.46, 44.44], [-7.24, -7.02, 44.47], [-8.46, -9.45, 44.47], [-7.85, -8.24, 42.29], [-10.42, -8.24, 42.29], [-5.28, -8.24, 42.29], [-5.88, -7.02, 40.11], [-7.25, -9.46, 40.11], [-8.45, -7.02, 40.11], [-3.92, -8.24, 37.93], [-6.49, -8.24, 37.93], [-9.21, -8.24, 37.93], [-5.88, -9.46, 35.75], [-7.25, -7.02, 35.75], [-8.45, -9.46, 35.75], [-7.85, -8.24, 33.57], [-10.42, -8.24, 33.57], [-5.28, -8.24, 33.57], [-5.89, -7.03, 31.41], [-7.24, -9.45, 31.39], [-8.47, -7.03, 31.4], [-3.92, -8.24, 29.23], [-6.51, -8.22, 29.18], [-9.22, -8.24, 29.21], [-5.92, -9.44, 27.05], [-7.23, -6.9, 27.0], [-8.5, -9.52, 27.02]], "relaxed_positions_A": [[-5.9, -4.57, 7.1], [-5.9, -1.53, 8.26], [-7.87, -4.57, 8.26], [-7.87, -3.02, 9.56], [-7.87, -6.13, 9.55], [-3.93, -1.52, 10.84], [-5.89, -4.57, 10.9], [-5.9, -1.52, 12.04], [-7.86, -4.57, 13.49], [-7.86, -1.52, 14.6], [-5.9, -4.57, 14.71], [-5.9, -3.05, 15.98], [-5.9, -6.09, 15.98], [-5.9, -1.52, 17.24], [-3.93, -4.57, 17.35], [-7.86, -1.52, 18.46], [-5.9, -4.57, 19.88], [-5.9, -1.53, 20.99], [-7.8, -4.57, 21.19], [-7.78, -3.06, 22.46], [-7.77, -6.09, 22.45], [-3.97, -1.5, 23.64], [-5.9, -4.57, 23.91], [-5.91, -1.19, 24.92], [-1.97, -4.57, 7.1], [-1.96, -1.53, 8.26], [-3.93, -4.57, 8.26], [-3.94, -3.02, 9.56], [-3.93, -6.13, 9.55], [-7.86, -1.52, 10.84], [-1.96, -4.57, 10.9], [-1.97, -1.52, 12.04], [-3.93, -4.57, 13.49], [-3.93, -1.52, 14.6], [-1.97, -4.57, 14.71], [-1.97, -3.05, 15.98], [-9.83, -6.09, 15.98], [-1.97, -1.52, 17.24], [-7.86, -4.57, 17.35], [-3.93, -1.52, 18.46], [-1.96, -4.57, 20.02], [-1.97, -1.54, 21.02], [-3.99, -4.57, 21.19], [-4.02, -3.06, 22.45], [-4.02, -6.09, 22.46], [-7.83, -1.49, 23.63], [-1.96, -4.57, 23.79], [-1.96, -1.52, 24.74], [-5.9, -10.66, 7.1], [-5.9, -7.62, 8.26], [-7.87, -10.67, 8.26], [-7.87, -9.12, 9.56], [-3.93, -0.04, 9.55], [-3.93, -7.62, 10.84], [-5.89, -10.66, 10.9], [-5.9, -7.62, 12.04], [-7.86, -10.67, 13.49], [-7.86, -7.62, 14.6], [-5.9, -10.67, 14.71], [-5.9, -9.14, 15.98], [-1.97, 0.0, 15.98], [-5.9, -7.62, 17.24], [-3.93, -10.67, 17.35], [-7.86, -7.62, 18.46], [-5.9, -10.68, 19.87], [-5.9, -7.61, 20.99], [-7.86, -10.67, 21.06], [-7.86, -9.15, 22.33], [-7.87, -12.19, 22.33], [-3.97, -7.66, 23.63], [-5.9, -10.74, 23.65], [-5.88, -7.96, 24.92], [-9.83, -10.66, 7.1], [-9.83, -7.62, 8.26], [-3.93, -10.67, 8.26], [-3.94, -9.12, 9.56], [-7.87, -0.04, 9.55], [-7.86, -7.62, 10.84], [-9.83, -10.66, 10.9], [-9.83, -7.62, 12.04], [-3.93, -10.67, 13.49], [-3.93, -7.62, 14.6], [-9.83, -10.67, 14.71], [-9.83, -9.14, 15.98], [-5.9, 0.0, 15.98], [-9.83, -7.62, 17.24], [-7.86, -10.67, 17.35], [-3.93, -7.62, 18.46], [-9.83, -10.65, 19.86], [-9.83, -7.61, 21.02], [-3.93, -10.67, 21.06], [-3.93, -9.14, 22.31], [-11.8, -12.19, 22.31], [-7.82, -7.65, 23.64], [-9.83, -10.6, 23.65], [-9.83, -7.63, 24.74], [-9.82, -9.46, 48.77], [-11.16, -11.94, 48.96], [-4.55, -9.41, 48.96], [-7.85, -10.68, 46.64], [-10.43, -10.69, 46.72], [-5.28, -10.66, 46.72], [-9.82, -11.89, 44.5], [-3.32, -9.46, 44.53], [-4.53, -11.89, 44.53], [-3.92, -10.67, 42.35], [-6.49, -10.67, 42.35], [-9.22, -10.68, 42.35], [-9.82, -9.46, 40.17], [-11.18, -11.89, 40.17], [-4.52, -9.46, 40.17], [-7.85, -10.67, 37.99], [-10.42, -10.67, 37.99], [-5.28, -10.68, 37.99], [-9.82, -11.89, 35.81], [-3.32, -9.46, 35.81], [-4.52, -11.89, 35.81], [-3.92, -10.67, 33.63], [-6.49, -10.67, 33.62], [-9.22, -10.68, 33.62], [-9.82, -9.46, 31.44], [-11.18, -11.89, 31.45], [-4.53, -9.46, 31.45], [-7.85, -10.67, 29.25], [-10.43, -10.7, 29.26], [-5.28, -10.65, 29.26], [-9.78, -11.95, 27.05], [-3.32, -9.44, 27.08], [-4.53, -11.91, 27.08], [-5.89, -11.89, 48.77], [-3.3, -2.18, 48.96], [-8.48, -11.85, 48.96], [-7.85, -0.92, 46.64], [-2.57, -0.94, 46.72], [-5.28, -0.91, 46.72], [-1.95, -2.14, 44.5], [-7.25, -11.9, 44.53], [-4.53, -2.14, 44.53], [-3.92, -0.92, 42.35], [-6.49, -0.92, 42.35], [-1.35, -0.92, 42.35], [-5.89, -11.89, 40.17], [-3.32, -2.14, 40.17], [-8.46, -11.89, 40.17], [-7.85, -0.92, 37.99], [-2.56, -0.92, 37.99], [-5.28, -0.92, 37.99], [-1.95, -2.14, 35.81], [-7.25, -11.89, 35.81], [-4.52, -2.14, 35.81], [-3.92, -0.92, 33.63], [-6.49, -0.92, 33.62], [-1.35, -0.92, 33.62], [-5.89, -11.89, 31.44], [-3.3, -2.13, 31.46], [-8.46, -11.89, 31.44], [-7.85, -0.91, 29.26], [-2.56, -0.92, 29.26], [-5.27, -0.94, 29.24], [-1.98, -2.1, 27.1], [-7.21, -11.82, 27.06], [-4.58, -2.26, 27.07], [-1.95, -4.58, 48.77], [-3.3, -7.06, 48.96], [-4.55, -4.54, 48.96], [-7.85, -5.8, 46.64], [-2.57, -5.81, 46.72], [-5.28, -5.79, 46.72], [-9.82, -7.02, 44.5], [-3.32, -4.59, 44.53], [-4.53, -7.01, 44.53], [-3.92, -5.8, 42.35], [-6.49, -5.8, 42.35], [-9.22, -5.8, 42.35], [-1.95, -4.58, 40.17], [-3.32, -7.02, 40.17], [-4.52, -4.58, 40.17], [-7.85, -5.8, 37.99], [-2.56, -5.8, 37.99], [-5.28, -5.8, 37.99], [-9.82, -7.02, 35.81], [-3.32, -4.58, 35.81], [-4.52, -7.02, 35.81], [-3.92, -5.8, 33.63], [-6.49, -5.8, 33.62], [-9.22, -5.8, 33.62], [-1.96, -4.58, 31.46], [-3.32, -7.02, 31.44], [-4.52, -4.57, 31.46], [-7.89, -5.81, 29.3], [-2.58, -5.78, 29.26], [-5.3, -5.8, 29.32], [-9.8, -7.06, 27.1], [-3.31, -4.5, 27.05], [-4.51, -6.93, 27.12], [-5.89, -2.14, 48.77], [-7.23, -4.62, 48.96], [-8.48, -2.1, 48.96], [-3.92, -3.36, 46.64], [-6.5, -3.37, 46.72], [-1.35, -3.35, 46.72], [-5.89, -4.58, 44.5], [-7.25, -2.15, 44.53], [-8.46, -4.58, 44.53], [-7.85, -3.36, 42.35], [-2.56, -3.36, 42.35], [-5.28, -3.36, 42.35], [-5.89, -2.14, 40.17], [-7.25, -4.58, 40.17], [-8.46, -2.14, 40.17], [-3.92, -3.36, 37.99], [-6.49, -3.36, 37.99], [-1.35, -3.36, 37.99], [-5.89, -4.58, 35.81], [-7.25, -2.14, 35.81], [-8.46, -4.58, 35.81], [-7.85, -3.36, 33.63], [-2.56, -3.36, 33.62], [-5.28, -3.36, 33.62], [-5.88, -2.13, 31.45], [-7.26, -4.59, 31.46], [-8.45, -2.14, 31.44], [-3.89, -3.35, 29.3], [-6.47, -3.36, 29.31], [-1.33, -3.38, 29.26], [-5.89, -4.58, 27.24], [-7.27, -2.23, 27.11], [-8.47, -4.66, 27.05], [-5.89, -7.02, 48.77], [-7.23, -9.5, 48.96], [-8.48, -6.98, 48.96], [-3.92, -8.24, 46.64], [-6.5, -8.25, 46.72], [-9.21, -8.22, 46.72], [-5.89, -9.46, 44.5], [-7.25, -7.02, 44.53], [-8.46, -9.45, 44.53], [-7.85, -8.24, 42.35], [-10.42, -8.24, 42.35], [-5.28, -8.24, 42.35], [-5.89, -7.02, 40.17], [-7.25, -9.46, 40.17], [-8.46, -7.02, 40.17], [-3.92, -8.24, 37.99], [-6.49, -8.24, 37.99], [-9.22, -8.24, 37.99], [-5.89, -9.46, 35.81], [-7.25, -7.02, 35.81], [-8.46, -9.46, 35.81], [-7.85, -8.24, 33.63], [-10.42, -8.24, 33.62], [-5.28, -8.24, 33.62], [-5.89, -7.03, 31.45], [-7.25, -9.46, 31.44], [-8.47, -7.03, 31.46], [-3.93, -8.25, 29.26], [-6.51, -8.22, 29.23], [-9.22, -8.24, 29.26], [-5.93, -9.4, 27.05], [-7.2, -6.89, 27.07], [-8.5, -9.53, 27.06]], "largest_force_eV_per_A": 0.061}, "notes_on_the_results": {"warnings": ["The slab of RuAl₂ carries a field, by which its levels are put 0.16 eV lower at the interface than in its middle. The values are less sure for that.", "Alone, the slab of RuAl₂ has states deep in its gap, as a face that isn't fully reconstructed does. Its bare levels, the dipole and the work may therefore be far from a real surface's, and so may the line-up where the crystals hardly bond.", "In r²SCAN's narrower gaps the two crystals' bands overlap, so charge that passes between them may make the offsets too small."]}, "run_times": ["structure search with the learned potential PET-MAD and D3 (261 atoms): 308 s on 16 vCPUs (AMD EPYC).", "r²SCAN+rVV10 potentials and edges of a bulk crystal in our DFT code, 2 runs (6 to 8 atoms): 6 to 7 s each on 16 vCPUs (AMD EPYC, Intel Xeon).", "HSE06 band edges of a bulk crystal in our DFT code, 2 runs (6 to 8 atoms): 10 to 12 s each on 16 vCPUs (AMD EPYC, Intel Xeon).", "r²SCAN+rVV10 relaxation of a slab in our DFT code, 3 runs (96 to 261 atoms): 218 to 998 s each on 16 vCPUs (Intel Xeon).", "r²SCAN+rVV10 single point of a slab in our DFT code, 3 runs (96 to 261 atoms): 114 to 712 s each on 16 vCPUs (Intel Xeon)."]}